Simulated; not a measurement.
{"formula": "Y3Ru8B6", "space_group": "Fmmm", "property": "plasma frequency and Fermi velocity", "method": {"name": "r²SCAN", "program": "The DFT code and BoltzTraP2 26.3.1", "known_error": "In our tests on 28 metals, its plasma frequencies missed the measured ones by 13% in the median and were mostly too high, most of all in the magnets Fe and FeSn, at 1.7 and 2.6 times the measured."}, "notes": ["BoltzTraP2 interpolated the bands from 1151 irreducible k-points. The sums over the Fermi surface are at 300 K, without spin–orbit coupling. The plasma frequency is Drude's, unscreened. All electrons are taken to have one mean free path λ, which isn't calculated. Correlations that make electrons heavier are left out.", "These are the figures of the magnetic order that is given, and can change much with that order."], "caution": "The crystal's structure or ground state is in some doubt; see the notes after the results.", "values": {"plasma_frequency_eV": 2.97, "rms_fermi_velocity_1e5_m_per_s": 2.67, "resistivity_times_mean_free_path_1e-16_ohm_m2": 16.2, "lowest_plasma_frequency_eV": 2.82, "highest_plasma_frequency_eV": 3.09, "resistivity_times_mean_free_path_along_best_axis_1e-16_ohm_m2": 14.5, "resistivity_times_mean_free_path_along_worst_axis_1e-16_ohm_m2": 17.8, "spin_polarisation_of_current_percent": 5}, "structure": {"cell": {"a": 5.485, "b": 9.466, "c": 17.525}, "sites": [["Y", "4a", 0, 0, 0], ["Y", "8i", 0, 0, 0.1807], ["Ru", "8f", 0.25, 0.25, 0.25], ["Ru", "8i", 0, 0, 0.4163], ["Ru", "16j", 0.25, 0.25, 0.0877], ["B", "8h", 0, 0.3234, 0], ["B", "16m", 0, 0.1582, 0.3269]], "relaxed_in": "r²SCAN", "starting_structure": "a guess, made by putting other elements into another crystal's structure, and relaxing or resizing it with learned potentials"}, "ground_state": {"method": "r²SCAN", "program": "dft", "energy_above_hull_meV_per_atom": 11, "magnetic_order": "ferromagnetic", "kind_of_order_is_decided_in_this_method": false}, "notes_on_the_results": {"notes": ["The plasma frequency is 3.09 eV along a, 3.00 along c and 2.82 along b, with a root mean square of 2.97.", "The resistivity times λ is 14.5 × 10⁻¹⁶ Ω m² along a, 16.6 along b and 17.8 along c, with a harmonic mean of 16.2.", "The mean plasma frequency is 2.16 eV for the majority spin and 2.04 eV for the minority spin, which add in squares. In these sums the two spins have 0.24 and 0.40 states per eV and atom, with root-mean-square velocities of 3.17 and 2.32 × 10⁵ m/s. With one relaxation time, the current's spin polarisation is 5%, in favour of the majority spin.", "The remaining notes are on the crystal's structure and ground state.", "The magnetic order is undecided, since the lowest states are too close to rank with confidence. DFT often gives a metal weak moments that the real one lacks, so this one's may not be real."]}, "run_times": {"this_property": ["r²SCAN single point with band energies, 9 runs (17 atoms, 384 k-points, spin-polarised): from 32 s (bands at 72 k-points) to 63 s (bands at 320 k-points) on 16 vCPUs (AMD EPYC), summing to 7.4 min.", "BoltzTraP2, band interpolation and Boltzmann transport, 4 runs (17 atoms, 24 bands): from 6 s (176 irreducible k-points) to 15 s (1,151 irreducible k-points) on 4 vCPUs (AMD EPYC), summing to 36 s.", "Together these used 2.0 vCPU-hours."]}}